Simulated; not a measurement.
{"reaction": "Pt(MeCp)(CH3)3 + CH3SH → Pt(CH3S)(CH3)3 + MeCpH", "what": "Protolysis in the gas: the CH3S of CH3SH takes the place of MeCp on Pt, and that leaves with its H.", "abbreviations": {"MeCpH": "1-methylcyclopentadiene, C6H8", "MeCp": "methylcyclopentadienyl, C6H7"}, "about": "One reaction of two uncharged molecules in the gas. The first is a precursor for atomic layer or chemical vapour deposition, a fragment of one or the product of its earlier exchanges, and the other a co-reactant, etchant, by-product or radical that it may meet. Such reactions run where doses overlap, and are only analogues of those on a surface. The reaction was listed by rule, so the same pair may react faster in another way, and its molecules may never have been made. Each is taken as a monomer, though some, such as BH3 and many of Al's, dimerise. Formulas show which atoms are joined, and no multiple bonds.", "method": {"program": "PySCF 2.15.1, in Gaussian basis sets with density fitting. Elements beyond Kr have scalar-relativistic core potentials, and lighter ones no relativity.", "search": "The learned potential OrbMol-v2 searched each molecule's shapes, conformers and spins. It sought the path from random guesses with the bonds half made, and by drawing the free molecules together, and followed each saddle down on both sides. Isomers of one complex are taken to interconvert freely.", "structures": "The lowest few forms of each molecule and the lowest path's saddles were relaxed in ωB97X-D3(BJ), in def2-TZVP with def2-SVP on C and H. So were that path's intermediates, and the reactants' complex and the deepest one where the potential binds them by over 34 kJ/mol, in one whole spin. That functional also gave the harmonic vibrations (by finite differences), the dipoles, the Mayer bond orders and the Hirshfeld charges, whose free atoms are spherical, spin-restricted Hartree–Fock ones.", "energies": "Single points on those structures in def2-TZVPD, with no counterpoise correction. ωB97M-V is the main method, and each molecule has the spin that is lowest in it. Open shells are unrestricted, and so is a singlet saddle, pair's complex or molecule with a partly filled d shell, where ωB97X-D3(BJ) finds that lower. Those states were tested for stability only in that functional, from which the others start. The d⁰ molecules of Cr, Ru and Os were tested too, unless a doubt says otherwise, but are taken as open shells only where all four functionals prefer that by 8 kJ/mol or more, since exact exchange favours it. Other singlet molecules are restricted and untested. r²SCAN has no exact exchange, and usually puts barriers too low. Spin–orbit coupling is left out, but for the levels of free O, OH and halogen atoms, which are from separate first-order PBE0 runs in our DFT code.", "thermal_terms": "Ideal gases at 1 bar, of rigid rotors with unscaled harmonic vibrations, each in one conformer. The entropy of modes under about 100 cm⁻¹ is damped by Grimme's formula. All the methods share these terms.", "rates": "Transition-state theory from the free reactants over each saddle, with Eckart's tunnelling. That is in series with their meeting, as hard spheres 5 Å across, and with the products' parting, by detailed balance with such a meeting (or for a single product, with its falling apart at kT/h). They're forward rates, in the limit of high pressure, with any complex in a steady state. An error of 10 kJ/mol changes one eightfold at 300 °C. The shared entropies' error can be tenfold too, and isn't in the spread."}, "known_errors": ["Against measurements on small molecules, ωB97M-V missed three of our five marks. Its reaction enthalpies are off by 7 kJ/mol on average (8%) in 27 cases with no transition metal, which passed, and by 20 (24%) in 14 with one, which missed. Its 16 rates of abstraction are off threefold on average, which passed. Its 12 other rates are off twentyfold, and their changes between like cases by 106%, which missed. The worst are its only two of transition metals: Ti(NMe2)4 with NH3 is ten million times too slow, for no known reason, and Fe(CO)4 with H2, which changes spin, 20,000 times too fast. Its 20 activation energies are off by 7 kJ/mol (42%), which missed. In that order CCSD(T), which lacks that Ti case, is off by 6%, 16%, elevenfold, eightfold and 21%. Four more cases have no calculated rate. Nearly all the rates are of silanes and germanes, and none is of Mo, W, Ru, Rh or Ir, nor of an exchange between centres, a silylation, an addition to an oxo or a transfer of O.", "In 47 random cases with a rate, most of them small, a separate search from other random starts gave one over ten times higher in 1 (2%), by 300,000 times, and over ten times lower in 2.", "DFT refines only the potential's lowest saddle for a stage, unless that fails. "], "molecules": {"Pt(MeCp)(CH3)3": {"spin": "singlet", "reacting_bonds": ["Pt–C 2.31 Å, order 0.29; summed over that group's 5 donor atoms, 1.36"], "charges_e": ["Pt +0.49"], "dipole_D": 1.75, "symmetry_number": 1}, "CH3SH": {"spin": "singlet", "reacting_bonds": ["H–S 1.34 Å, order 0.98"], "dipole_D": 1.59, "symmetry_number": 1}, "Pt(CH3S)(CH3)3": {"spin": "singlet", "reacting_bonds": ["Pt–S 2.29 Å, order 0.94"], "charges_e": ["Pt +0.45"], "dipole_D": 2.53, "symmetry_number": 1}, "MeCpH": {"spin": "singlet", "reacting_bonds": ["H–C 1.11 Å, order 0.92"], "dipole_D": 0.74, "symmetry_number": 1}}, "reaction_enthalpy_at_298_K_kJ_mol": {"ωB97M-V": 90.2, "PW6B95-D3(BJ)": 80.0, "PBE0-D3(BJ)": 74.2, "r²SCAN-D4": 64.3, "range": "25.9 kJ/mol, 34% of their mean size", "signs": "agree"}, "of_which_zero_point_kJ_mol": 4.3, "reaction_entropy_at_298_K_J_mol_K": 22.9, "ωB97M-V_reaction_free_energy_at_1_bar_kJ_mol": {"100 °C": 81.5, "200 °C": 79.1, "300 °C": 76.8, "400 °C": 74.5}, "paths": [{"whole_spin": "singlet", "tries": 128, "path": "The lowest found. A lower one may exist.", "stages": [{"saddle_between": "the reactants' complex and the products' complex, by descents on the potential, whose saddle is like this one", "imaginary_mode_cm-1": "966i", "enthalpy_over_the_free_reactants_at_298_K_kJ_mol": {"ωB97M-V": 52.1, "PW6B95-D3(BJ)": 42.4, "PBE0-D3(BJ)": 20.4, "r²SCAN-D4": 8.3, "range": "43.8 kJ/mol, 142% of their mean size", "signs": "agree"}, "of_which_zero_point_kJ_mol": -2.2, "entropy_at_298_K_J_mol_K": -182.6, "parting": ["Pt–C 2.45 Å, order 0.26; summed over that group's 5 donor atoms, 0.64", "H–S 1.67 Å, order 0.46"], "forming": ["Pt–S 2.39 Å, order 0.61", "H–C 1.35 Å, order 0.47"], "other_bonds_between_the_two": ["C–S 4.46 Å, order 0.13"], "charge_on_the_first_reactants_atoms_e": 0.04, "structure_Å": "Pt 0.00 0.00 0.00; C -0.80 -1.30 -1.38; H -0.26 -2.26 -1.32; H -1.87 -1.51 -1.20; H -0.70 -0.93 -2.42; C 1.75 -0.19 -1.01; H 1.59 -0.48 -2.06; H 2.31 -0.99 -0.50; H 2.34 0.74 -0.99; C -0.36 1.50 -1.31; H 0.20 2.39 -1.00; H -1.44 1.69 -1.24; H -0.10 1.23 -2.34; C -2.66 1.79 2.48; H -3.16 1.91 3.45; H -3.42 1.89 1.68; H -1.94 2.62 2.37; C -1.95 0.48 2.39; C -0.92 0.04 3.31; H -0.85 0.38 4.35; C -0.47 -1.26 2.84; H 0.26 -1.89 3.35; C -1.09 -1.54 1.64; H -1.01 -2.47 1.08; C -2.01 -0.44 1.34; H -2.75 -0.42 0.54; C 2.49 0.63 2.15; H 3.02 1.27 2.87; H 2.22 -0.32 2.63; H 3.17 0.43 1.31; S 1.02 1.49 1.57; H 0.00 0.83 2.71"}], "lowest_complexes_found": [{"what": "the products' complex", "enthalpy_over_the_free_reactants_at_298_K_kJ_mol": {"ωB97M-V": 7.0, "PW6B95-D3(BJ)": 5.6, "PBE0-D3(BJ)": -3.7, "r²SCAN-D4": -13.5, "range": "20.5 kJ/mol, of values near zero", "signs": "differ"}, "entropy_at_298_K_J_mol_K": -180.3, "parting": ["Pt–C 2.51 Å, order 0.24; summed over that group's 5 donor atoms, 0.49", "H–S 4.80 Å, order 0.00"], "forming": ["Pt–S 2.32 Å, order 0.89", "H–C 1.10 Å, order 0.92"], "charge_on_the_first_reactants_atoms_e": 0.2}]}], "rates": {"°C": [100, 200, 300, 400], "log10_rate_constant_cm3_per_molecule_and_s": {"ωB97M-V": [-23.3, -21.5, -20.4, -19.5], "PW6B95-D3(BJ)": [-21.9, -20.4, -19.5, -18.7], "PBE0-D3(BJ)": [-19.1, -18.0, -17.5, -17.0], "r²SCAN-D4": [-17.6, -16.7, -16.4, -16.1], "range": [5.7, 4.8, 4.0, 3.4]}, "ωB97M-V_log10_chance_per_collision": [-13.8, -12.1, -11.0, -10.2], "ωB97M-V_limited_at_300_°C_by": "a saddle", "ωB97M-V_tunnelling_factor_at_the_highest_saddle": [1.0, 1.0, 1.0, 1.0]}, "doubts": ["Some of these results are doubtful; see the notes after them."], "notes_on_the_results": {"doubts": ["On the potential the singlet saddle's descent towards the reactants stops in a strained form, about 37 kJ/mol over them. The way between the two wasn't sought, so the barrier may be higher."]}, "run_times": ["search over shapes, conformers and spins, with the learned potential OrbMol-v2 (26 atoms): 144 s on 16 vCPUs (AMD EPYC).", "ωB97X-D3(BJ) relaxations and vibrations, and single points in four functionals, in PySCF, 2 runs (18 to 26 atoms): 1,323 to 2,424 s each on 8 vCPUs (AMD EPYC, Intel Xeon).", "search over shapes, conformers and spins, with the learned potential OrbMol-v2, 3 runs (6 to 18 atoms): 18 to 55 s each on 4 vCPUs (AMD EPYC, Intel Xeon).", "ωB97X-D3(BJ) relaxations and vibrations, and single points in four functionals, in PySCF, 2 runs (6 to 14 atoms): 39 to 354 s each on 4 vCPUs (AMD EPYC).", "search for a reaction's path, with the learned potential OrbMol-v2, 2 runs (32 atoms): 1,700 to 1,898 s each on 16 vCPUs (AMD EPYC).", "ωB97X-D3(BJ) saddle search and vibrations, and single points in four functionals, in PySCF (32 atoms): 4,924 s on 16 vCPUs (AMD EPYC).", "ωB97X-D3(BJ) relaxation of a complex, its vibrations, and single points in four functionals, in PySCF (32 atoms): 4,311 s on 16 vCPUs (Intel Xeon)."]}